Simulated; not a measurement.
{"material": "R-3m PdCoO₂(01-12) on C2/m Ga₂O₃(100)", "family": "metals on semiconductors and insulators", "design": {"substrate": "Ga2O3", "film": "PdCoO2", "fit": 1}, "method": "One abrupt interface between two stoichiometric slabs in vacuum, at 0 K, with the film strained to the substrate. Indices are on the axes of each space group's standard setting. Each crystal was relaxed beforehand in r²SCAN+rVV10 in VASP. The learned potential PET-MAD ranked its faces and endings, and with D3 chose the arrangement, and but for magnetic metals and some other magnets set the film's thinning and inner displacements and each slab's far face, which DFT holds as they are. r²SCAN+rVV10 in our DFT code (PAW, 480 eV, dipole correction) relaxed up to 6 Å on each side of the interface, and the same atoms of each slab alone, for up to three pairs of endings. The values are those of the pair with the highest work of separation less the cost of its two cuts, which is the potential's less what the bare slabs gain in DFT. Band edges are those of the unstrained bulk crystals in HSE06, plus any spin–orbit shift from r²SCAN in VASP, lined up by the atoms' potentials in each slab's middle, and followed to the interface along any field there.", "check_against_measurements": {"summary": "The barriers were compared with published measurements on 249 pairs, whatever face was measured and with a pair's two barriers related by its measured gap, and were 0.45 eV off for electrons and 0.53 for holes (root mean square), with the largest misses on wide gaps. Their differences between two substrates under one metal beat predicting none, though for electrons only narrowly without the gaps of over 5 eV, but those between two metals on one substrate didn't: they were 0.44 eV off against 0.38, though 70% of those measured at 0.2 eV or more had the right sign. The works were compared with those of 62 pairs, mostly from liquid drops on ceramics or glass and then raised by 28% (the median by which the solid metals' calculated surface energies exceed their liquids' measured surface tensions), and were 0.76 J/m² too high on average, most of all on nitrides, SiC and diamond, and their differences were worse than predicting none (1.04 against 0.54 J/m²). The dipole is unchecked. Where two metals' barriers were calculated to differ by 0.65 eV or more, the measured difference was typically a third of that, so a ranking of metals is the calculation's, and may not hold in real contacts. The 25 electron barriers that were calculated at 0.6 eV or less, with 1.5 eV or more for holes, were 0.5 eV too low on average. About a fifth of the library was added after this comparison: most of its magnets, ordered alloys and semimetals, every crystal of over 24 atoms, and those with Pr, Nd or a noble gas. Eleven electron barriers with those metals, seven of them Cr's, were then 0.77 eV off, or 0.43 without Cr on BN, which was 2.2 eV too low. Three more were stopped unfinished.", "properties": {"electron barrier": {"bar": "missed, with an error in a change of substrate of 0.63 eV, against a bar of 0.40 and 1.31 for predicting no change", "least_change_taken_as_resolved": "0.65 eV"}, "hole barrier": {"bar": "missed, with an error in a change of substrate of 0.80 eV, against a bar of 0.40 and 1.71 for predicting no change", "least_change_taken_as_resolved": "0.8 eV"}}, "failed": {"a barrier's change between two metals on one substrate": "an error of 0.44 eV, against a bar of 0.40 and 0.38 for predicting no change", "work of separation": "an error in a change of 1.04 J/m², against a bar of 0.45 and 0.54 for predicting no change"}}, "warnings": ["Nothing tests how far the two crystals would react in time, or whether this interface could be grown. Other faces, endings or oxygen contents can give very different values."], "caution": "Some of these results are doubtful; see the notes after them.", "substrate": {"formula": "Ga2O3", "space_group": "C2/m", "lattice_lengths_A": [12.235, 3.04, 5.807], "face": "(100)", "cells_in_the_ending": 1, "outer_planes_before_relaxing": "GaO₂, Ga at 1.0 Å, O₂ at 2.1 Å", "on_the_relaxed_bare_face": "each element's outermost atom lies at a depth of 0.0 Å for O and 0.3 Å for Ga", "hse06_gap_eV": 4.17, "r2scan_rvv10_gap_without_spin_orbit_coupling_eV": 2.97, "spin_orbit_coupling_included": true, "bare_ionisation_energy_eV": 8.14, "bare_electron_affinity_eV": 3.97}, "film": {"formula": "PdCoO2", "space_group": "R-3m", "lattice_lengths_A": [2.817, 2.817, 17.74], "face": "(01-12)", "cells_in_the_ending": 1, "outer_planes_before_relaxing": "O, PdCo at 0.5 Å, O at 1.1 Å, O at 2.4 Å", "on_the_relaxed_bare_face": "each element's outermost atom lies at a depth of 0.0 Å for O, 0.5 Å for Co and 0.6 Å for Pd", "note": "The lattice lengths are the unstrained crystal's, and the bare levels the strained film's.", "bare_work_function_eV": 5.03}, "fit": "2 cells of PdCoO₂(01-12) on 2 of Ga₂O₃(100), with [2-1-10] along [001], in 35.3 Å² and 120 atoms; the film is strained by +3.1% and −0.9% in the plane and −0.7% along its normal", "values": {"electron_barrier_eV": 0.63, "hole_barrier_eV": 3.54, "work_of_separation_J_per_m2": 1.67, "shortest_distance_across_A": 1.9, "interface_dipole_eV": 0.43}, "standard_errors": {}, "definitions": {"electron_barrier_eV": "The substrate's conduction edge less the Fermi level.", "hole_barrier_eV": "The Fermi level less the substrate's valence edge.", "work_of_separation_J_per_m2": "The energy to part the interface into two relaxed slabs, with the film still strained.", "shortest_distance_across_A": "The shortest distance between an atom of the substrate and one of the film.", "interface_dipole_eV": "How far joining raises the film's levels against the substrate's, from where a common vacuum level puts them."}, "search": ["the learned potential PET-MAD, with D3's dispersion, relaxed 32 placings, and has a work of separation of 1.68 J/m² for this one", "Ga₂O₃ ends, before relaxing and in one cell of its face, in GaO₂, Ga at 1.0 Å, O₂ at 2.1 Å", "PdCoO₂ ends, before relaxing and in one cell of its face, in O, PdCo at 0.5 Å, O at 1.1 Å, O at 2.4 Å"], "other_endings": [], "bonding": "shortest distance across 1.90 Å (O–Ga, the film's atom first); contacts within 1.17 times their covalent radii and 0.7 Å of both atoms' shortest: O–Ga 2.8 per nm² at 1.90 Å, Co–O 5.7 per nm² at 2.02 Å, Pd–Ga 2.8 per nm² at 2.77 Å", "structure": {"cell_A": [[0.0, 5.807, 0.0], [-6.079, 0.0, 0.0], [0.0, 0.0, 48.0]], "symbols": "O O Ga Ga O O Ga Ga O O O O Ga Ga O O Ga Ga O O O O Ga Ga O O Ga Ga O O O O Ga Ga O O Ga Ga O O O O Ga Ga O O Ga Ga O O O O Ga Ga O O Ga Ga O O O O Ga Ga O O Ga Ga O O O O Ga Ga O O Ga Ga O O O Co Pd O O Co Pd O O Co Pd O O Co Pd O O Co Pd O O Co Pd O O Co Pd O O Co Pd O O Co Pd O O Co Pd O", "substrate_atoms": 80, "positions_from_the_learned_potential_A": [[-1.52, 1.22, 7.1], [-1.52, 4.52, 7.12], [-3.04, 5.78, 7.38], [-1.52, 2.87, 7.98], [-3.04, 2.85, 9.04], [-3.04, 5.8, 9.27], [-1.52, 5.77, 10.28], [-0.0, 2.96, 10.99], [-1.52, 4.15, 11.12], [-1.52, 1.57, 11.19], [-3.04, 2.75, 13.01], [-0.0, 0.14, 13.1], [-1.52, 1.35, 13.18], [-3.04, 4.34, 13.99], [-1.52, 4.3, 15.03], [-1.52, 1.48, 15.11], [-3.04, 1.44, 16.15], [-1.52, 4.43, 16.96], [-3.04, 5.64, 17.04], [-3.04, 3.03, 17.13], [-1.52, 4.21, 18.95], [-1.52, 1.6, 19.04], [-3.04, 2.81, 19.12], [-1.52, 5.8, 19.93], [-3.04, 5.76, 20.97], [-3.04, 2.94, 21.05], [-1.52, 2.9, 22.09], [-0.0, 0.08, 22.9], [-1.52, 1.29, 22.98], [-1.52, 4.49, 23.07], [-3.05, 5.66, 24.92], [-6.07, 3.07, 24.94], [-1.51, 4.27, 25.05], [-3.05, 1.46, 25.84], [-1.49, 1.43, 26.82], [-1.48, 4.38, 27.0], [-3.04, 4.36, 27.98], [-1.54, 1.46, 28.69], [-2.99, 2.74, 28.86], [-2.99, 0.17, 28.89], [-4.56, 1.22, 7.1], [-4.56, 4.52, 7.12], [-0.0, 5.78, 7.38], [-4.56, 2.87, 7.98], [-0.0, 2.85, 9.04], [-0.0, 5.8, 9.27], [-4.56, 5.77, 10.28], [-3.04, 2.96, 10.99], [-4.56, 4.15, 11.12], [-4.56, 1.57, 11.19], [-6.08, 2.75, 13.01], [-3.04, 0.14, 13.1], [-4.56, 1.35, 13.18], [-6.08, 4.34, 13.99], [-4.56, 4.3, 15.03], [-4.56, 1.48, 15.11], [-6.08, 1.44, 16.15], [-4.56, 4.43, 16.96], [-6.08, 5.64, 17.04], [-6.08, 3.03, 17.13], [-4.56, 4.21, 18.95], [-4.56, 1.6, 19.04], [-6.08, 2.81, 19.12], [-4.56, 5.8, 19.93], [-6.08, 5.76, 20.97], [-6.08, 2.94, 21.05], [-4.56, 2.9, 22.09], [-3.04, 0.08, 22.9], [-4.56, 1.29, 22.98], [-4.56, 4.49, 23.07], [-6.07, 5.66, 24.89], [-3.05, 3.08, 25.02], [-4.57, 4.28, 25.06], [-6.06, 1.46, 25.78], [-4.59, 1.43, 26.89], [-4.61, 4.38, 27.04], [-0.01, 4.37, 28.12], [-4.5, 1.45, 28.78], [-0.1, 2.76, 29.09], [-0.1, 0.16, 29.1], [-3.36, 4.36, 40.9], [-2.34, 2.91, 40.37], [-5.24, 4.36, 40.33], [-1.14, 4.36, 39.94], [-2.71, 2.91, 38.57], [-1.6, 4.36, 38.08], [-4.64, 2.91, 38.05], [-0.48, 2.91, 37.56], [-2.09, 4.36, 36.25], [-0.97, 2.91, 35.74], [-4.01, 4.36, 35.74], [-5.94, 4.36, 35.21], [-1.47, 2.91, 33.93], [-0.36, 4.36, 33.39], [-3.41, 2.93, 33.44], [-5.33, 2.92, 32.87], [-0.85, 4.36, 31.54], [-5.77, 2.93, 31.04], [-2.81, 4.37, 31.16], [-4.68, 4.36, 30.57], [-3.36, 1.46, 40.9], [-2.34, 0.0, 40.37], [-5.24, 1.46, 40.33], [-1.14, 1.46, 39.94], [-2.71, 0.01, 38.57], [-1.6, 1.46, 38.08], [-4.64, 0.01, 38.05], [-0.48, 0.01, 37.56], [-2.09, 1.46, 36.25], [-0.97, 0.01, 35.74], [-4.01, 1.46, 35.74], [-5.94, 1.46, 35.22], [-1.47, 0.01, 33.93], [-0.34, 1.46, 33.4], [-3.41, 5.8, 33.44], [-5.33, 5.8, 32.87], [-0.81, 1.46, 31.58], [-5.77, 5.8, 31.04], [-2.75, 1.47, 31.26], [-4.64, 1.46, 30.69]], "relaxed_positions_A": [[-1.52, 1.22, 7.1], [-1.52, 4.52, 7.12], [-3.04, 5.78, 7.38], [-1.52, 2.87, 7.98], [-3.04, 2.85, 9.04], [-3.04, 5.8, 9.27], [-1.52, 5.77, 10.28], [-0.0, 2.96, 10.99], [-1.52, 4.15, 11.12], [-1.52, 1.57, 11.19], [-3.04, 2.75, 13.01], [0.0, 0.14, 13.1], [-1.52, 1.35, 13.18], [-3.04, 4.34, 13.99], [-1.52, 4.3, 15.03], [-1.52, 1.48, 15.11], [-3.04, 1.44, 16.15], [-1.52, 4.43, 16.96], [-3.04, 5.64, 17.04], [-3.04, 3.03, 17.13], [-1.52, 4.21, 18.95], [-1.52, 1.6, 19.04], [-3.04, 2.81, 19.12], [-1.52, 5.8, 19.93], [-3.04, 5.76, 20.97], [-3.04, 2.94, 21.05], [-1.52, 2.9, 22.09], [0.0, 0.08, 22.9], [-1.52, 1.29, 22.98], [-1.52, 4.49, 23.07], [-3.05, 5.67, 24.91], [-6.08, 3.07, 24.91], [-1.52, 4.27, 25.07], [-3.05, 1.46, 25.87], [-1.49, 1.43, 26.83], [-1.48, 4.38, 26.99], [-3.05, 4.36, 27.97], [-1.56, 1.46, 28.72], [-3.02, 2.72, 28.78], [-3.02, 0.18, 28.8], [-4.56, 1.22, 7.1], [-4.56, 4.52, 7.12], [-0.0, 5.78, 7.38], [-4.56, 2.87, 7.98], [-0.0, 2.85, 9.04], [-0.0, 5.8, 9.27], [-4.56, 5.77, 10.28], [-3.04, 2.96, 10.99], [-4.56, 4.15, 11.12], [-4.56, 1.57, 11.19], [-6.08, 2.75, 13.01], [-3.04, 0.14, 13.1], [-4.56, 1.35, 13.18], [-6.08, 4.34, 13.99], [-4.56, 4.3, 15.03], [-4.56, 1.48, 15.11], [-6.08, 1.44, 16.15], [-4.56, 4.43, 16.96], [-6.08, 5.64, 17.04], [-6.08, 3.03, 17.13], [-4.56, 4.21, 18.95], [-4.56, 1.6, 19.04], [-6.08, 2.81, 19.12], [-4.56, 5.8, 19.93], [-6.08, 5.76, 20.97], [-6.08, 2.94, 21.05], [-4.56, 2.9, 22.09], [-3.04, 0.08, 22.9], [-4.56, 1.29, 22.98], [-4.56, 4.49, 23.07], [-6.08, 5.66, 24.87], [-3.05, 3.07, 25.01], [-4.58, 4.27, 25.07], [-6.08, 1.47, 25.77], [-4.61, 1.43, 26.87], [-4.63, 4.38, 27.01], [-0.02, 4.37, 28.12], [-4.52, 1.45, 28.77], [-0.1, 2.76, 29.09], [-0.1, 0.16, 29.1], [-3.32, 4.36, 40.91], [-2.3, 2.91, 40.39], [-5.2, 4.36, 40.34], [-1.1, 4.36, 39.95], [-2.67, 2.91, 38.59], [-1.56, 4.36, 38.1], [-4.6, 2.91, 38.06], [-0.44, 2.91, 37.57], [-2.05, 4.36, 36.27], [-0.93, 2.91, 35.75], [-3.97, 4.36, 35.75], [-5.9, 4.36, 35.23], [-1.42, 2.91, 33.94], [-0.31, 4.36, 33.4], [-3.35, 2.92, 33.45], [-5.27, 2.93, 32.88], [-0.8, 4.36, 31.57], [-5.73, 2.93, 31.05], [-2.77, 4.36, 31.18], [-4.64, 4.36, 30.55], [-3.32, 1.46, 40.91], [-2.3, 0.01, 40.39], [-5.2, 1.46, 40.34], [-1.1, 1.46, 39.95], [-2.67, 0.01, 38.59], [-1.56, 1.46, 38.1], [-4.6, 0.01, 38.06], [-0.44, 0.01, 37.57], [-2.05, 1.46, 36.27], [-0.93, 0.01, 35.75], [-3.97, 1.46, 35.75], [-5.89, 1.46, 35.24], [-1.42, 0.01, 33.94], [-0.3, 1.46, 33.41], [-3.35, 5.8, 33.45], [-5.27, 5.8, 32.88], [-0.76, 1.46, 31.6], [-5.73, 5.8, 31.05], [-2.7, 1.46, 31.25], [-4.6, 1.46, 30.67]], "largest_force_eV_per_A": 0.064}, "notes_on_the_results": {"known_limit": "Against measurements of liquid metals on crystals with a gap, this method's works of separation did worse than predicting no change. They are those of ideal, clean faces, and can be many times the measured ones, above all on diamond, SiC and nitrides. Our DFT code often warns that a k-mesh, which is shifted off Γ, lacks the crystal's symmetry. For 107 bulk crystals with that warning, the HSE06 gaps were within 0.1 eV of VASP's. Its effect on the slabs is untested. "}, "run_times": ["structure search with the learned potential PET-MAD and D3 (120 atoms): 166 s on 16 vCPUs (Intel Xeon).", "r²SCAN+rVV10 potentials and edges of a bulk crystal in our DFT code (10 atoms): 6 s on 16 vCPUs (AMD EPYC).", "HSE06 band edges of a bulk crystal in our DFT code (10 atoms): 10 s on 16 vCPUs (AMD EPYC).", "r²SCAN+rVV10 relaxation of a slab in our DFT code, 3 runs (40 to 120 atoms): 73 to 648 s each on 16 vCPUs (AMD EPYC).", "r²SCAN+rVV10 single point of a slab in our DFT code, 3 runs (40 to 120 atoms): 28 to 399 s each on 16 vCPUs (AMD EPYC)."]}